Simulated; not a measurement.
{"formula": "SrYO(BO3)", "space_group": "Pnma", "property": "infrared spectrum", "method": {"name": "r²SCAN, from the harmonic vibrations at Γ and the Born charges", "program": "dft", "known_error": "In our tests of r²SCAN on 200 measured infrared and Raman lines of 41 crystals, half of the frequencies were within 1.6% and nine in ten within 7%, soft ones worst, but no intensity was compared with a measurement."}, "notes": ["By symmetry, the optical modes are 14Ag + 7B1g + 14B2g + 7B3g, seen in Raman spectra alone; 13B1u + 6B2u + 13B3u, seen in infrared spectra alone; and 7Au, seen in neither.", "Only a few kinds of bond are examined in naming a mode's motion, so it may also stretch others.", "The lines are at their harmonic, transverse frequencies. Stability away from Γ wasn't calculated. Intensities are areas, averaged over directions and for a mole of the formula as it's written. A relative one has the largest as 100, and is null where symmetry forbids the line. Brackets give the direction of the field that is absorbed. Only the main shares of the kinetic energy are given.", "The remaining notes are on the crystal's structure and ground state.", "The gap in r²SCAN is typically 20 to 30% too narrow, by our tests."], "structure": {"cell": {"a": 10.925, "b": 3.643, "c": 9.628}, "sites": [["Sr", "4c", 0.0843, 0.25, 0.1561], ["Y", "4c", 0.1097, 0.25, 0.5828], ["B", "4c", 0.2059, 0.25, 0.8645], ["O", "4c", 0.0019, 0.25, 0.3855], ["O", "4c", 0.0786, 0.25, 0.8605], ["O", "4c", 0.2655, 0.25, 0.9907], ["O", "4c", 0.2701, 0.25, 0.7406]], "relaxed_in": "r²SCAN", "starting_structure": "a guess, made by putting other elements into another crystal's structure, and relaxing or resizing it with learned potentials"}, "values": {"infrared_active_lines": 32, "strongest_line_cm-1": 1184, "its_intensity_km_per_mol": 1230, "total_intensity_km_per_mol": 5408, "highest_polar_longitudinal_frequency_cm-1": 1347, "lines": [{"frequency_cm-1": 62, "symmetry": "Au", "relative_intensity": null, "raman_active": false, "kinetic_energy": "Y 52%, Sr 27%, O 21%"}, {"frequency_cm-1": 82, "symmetry": "B1g", "relative_intensity": null, "raman_active": true, "kinetic_energy": "Sr 77%, O 16%"}, {"frequency_cm-1": 82, "symmetry": "Au", "relative_intensity": null, "raman_active": false, "kinetic_energy": "Sr 56%, Y 24%, O 19%"}, {"frequency_cm-1": 85, "symmetry": "B3u (∥ a)", "relative_intensity": 0, "raman_active": false, "kinetic_energy": "Sr 48%, Y 41%"}, {"frequency_cm-1": 90, "symmetry": "B3g", "relative_intensity": null, "raman_active": true, "kinetic_energy": "Sr 83%, O 16%"}, {"frequency_cm-1": 98, "symmetry": "B1u (∥ c)", "relative_intensity": 1, "raman_active": false, "kinetic_energy": "Y 47%, Sr 33%, O 20%"}, {"frequency_cm-1": 106, "symmetry": "B2u (∥ b)", "relative_intensity": 0, "raman_active": false, "kinetic_energy": "Sr 48%, Y 44%"}, {"frequency_cm-1": 107, "symmetry": "Ag", "relative_intensity": null, "raman_active": true, "kinetic_energy": "Y 56%, Sr 33%"}, {"frequency_cm-1": 112, "symmetry": "B2g", "relative_intensity": null, "raman_active": true, "kinetic_energy": "Sr 42%, Y 34%, O 22%"}, {"frequency_cm-1": 132, "symmetry": "Ag", "relative_intensity": null, "raman_active": true, "kinetic_energy": "Sr 41%, Y 39%, O 20%"}, {"frequency_cm-1": 139, "symmetry": "Ag", "relative_intensity": null, "raman_active": true, "kinetic_energy": "Sr 74%, O 17%"}, {"frequency_cm-1": 146, "symmetry": "B3g", "relative_intensity": null, "raman_active": true, "kinetic_energy": "Y 79%, O 18%"}, {"frequency_cm-1": 146, "symmetry": "B3u (∥ a)", "relative_intensity": 0, "raman_active": false, "kinetic_energy": "O 72%"}, {"frequency_cm-1": 149, "symmetry": "B1g", "relative_intensity": null, "raman_active": true, "kinetic_energy": "Y 78%"}, {"frequency_cm-1": 154, "symmetry": "B2g", "relative_intensity": null, "raman_active": true, "kinetic_energy": "Sr 66%, Y 24%"}, {"frequency_cm-1": 156, "symmetry": "B3u (∥ a)", "relative_intensity": 0, "raman_active": false, "kinetic_energy": "Y 46%, Sr 43%"}, {"frequency_cm-1": 159, "symmetry": "B1u (∥ c)", "relative_intensity": 12, "raman_active": false, "kinetic_energy": "O 47%, Y 45%"}, {"frequency_cm-1": 170, "symmetry": "B2u (∥ b)", "relative_intensity": 25, "raman_active": false, "kinetic_energy": "O 74%", "motion": "stretches Y–O"}, {"frequency_cm-1": 172, "symmetry": "B3g", "relative_intensity": null, "raman_active": true, "kinetic_energy": "O 67%, Y 15%", "motion": "stretches Y–O"}, {"frequency_cm-1": 172, "symmetry": "B1u (∥ c)", "relative_intensity": 5, "raman_active": false, "kinetic_energy": "Sr 52%, O 25%, Y 22%"}, {"frequency_cm-1": 174, "symmetry": "B2g", "relative_intensity": null, "raman_active": true, "kinetic_energy": "Sr 55%, Y 30%"}, {"frequency_cm-1": 180, "symmetry": "Ag", "relative_intensity": null, "raman_active": true, "kinetic_energy": "O 75%", "motion": "shifts BO₃ groups"}, {"frequency_cm-1": 183, "symmetry": "Au", "relative_intensity": null, "raman_active": false, "kinetic_energy": "O 81%", "motion": "turns BO₃ groups"}, {"frequency_cm-1": 184, "symmetry": "B1g", "relative_intensity": null, "raman_active": true, "kinetic_energy": "O 83%", "motion": "turns BO₃ groups"}, {"frequency_cm-1": 198, "symmetry": "B1u (∥ c)", "relative_intensity": 9, "raman_active": false, "kinetic_energy": "Sr 59%, O 28%"}, {"frequency_cm-1": 220, "symmetry": "B2g", "relative_intensity": null, "raman_active": true, "kinetic_energy": "O 44%, Y 43%"}, {"frequency_cm-1": 222, "symmetry": "Au", "relative_intensity": null, "raman_active": false, "kinetic_energy": "O 83%, B 15%", "motion": "shifts BO₃ groups"}, {"frequency_cm-1": 223, "symmetry": "B1g", "relative_intensity": null, "raman_active": true, "kinetic_energy": "O 73%", "motion": "shifts BO₃ groups"}, {"frequency_cm-1": 227, "symmetry": "Au", "relative_intensity": null, "raman_active": false, "kinetic_energy": "O 83%", "motion": "turns BO₃ groups"}, {"frequency_cm-1": 228, "symmetry": "B2u (∥ b)", "relative_intensity": 9, "raman_active": false, "kinetic_energy": "O 85%", "motion": "turns BO₃ groups"}, {"frequency_cm-1": 232, "symmetry": "B3g", "relative_intensity": null, "raman_active": true, "kinetic_energy": "O 86%", "motion": "turns BO₃ groups"}, {"frequency_cm-1": 236, "symmetry": "B1g", "relative_intensity": null, "raman_active": true, "kinetic_energy": "O 98%", "motion": "turns BO₃ groups"}, {"frequency_cm-1": 239, "symmetry": "B2u (∥ b)", "relative_intensity": 0, "raman_active": false, "kinetic_energy": "O 97%", "motion": "turns BO₃ groups"}, {"frequency_cm-1": 239, "symmetry": "B3u (∥ a)", "relative_intensity": 0, "raman_active": false, "kinetic_energy": "Sr 45%, Y 37%, O 17%"}, {"frequency_cm-1": 240, "symmetry": "B3g", "relative_intensity": null, "raman_active": true, "kinetic_energy": "O 96%", "motion": "turns BO₃ groups"}, {"frequency_cm-1": 245, "symmetry": "B2g", "relative_intensity": null, "raman_active": true, "kinetic_energy": "O 42%, Y 29%, Sr 23%"}, {"frequency_cm-1": 247, "symmetry": "Ag", "relative_intensity": null, "raman_active": true, "kinetic_energy": "O 68%, Sr 18%"}, {"frequency_cm-1": 257, "symmetry": "B1u (∥ c)", "relative_intensity": 0, "raman_active": false, "kinetic_energy": "O 66%, Sr 16%"}, {"frequency_cm-1": 258, "symmetry": "Ag", "relative_intensity": null, "raman_active": true, "kinetic_energy": "Y 39%, O 35%, Sr 21%"}, {"frequency_cm-1": 264, "symmetry": "B3u (∥ a)", "relative_intensity": 39, "raman_active": false, "kinetic_energy": "O 64%", "motion": "shifts BO₃ groups"}, {"frequency_cm-1": 304, "symmetry": "B2g", "relative_intensity": null, "raman_active": true, "kinetic_energy": "O 85%"}, {"frequency_cm-1": 306, "symmetry": "B1u (∥ c)", "relative_intensity": 15, "raman_active": false, "kinetic_energy": "O 77%, Y 16%", "motion": "stretches Y–O"}, {"frequency_cm-1": 309, "symmetry": "Ag", "relative_intensity": null, "raman_active": true, "kinetic_energy": "O 55%, Y 42%", "motion": "stretches Y–O"}, {"frequency_cm-1": 317, "symmetry": "B3u (∥ a)", "relative_intensity": 5, "raman_active": false, "kinetic_energy": "O 85%", "motion": "stretches Y–O"}, {"frequency_cm-1": 360, "symmetry": "B2g", "relative_intensity": null, "raman_active": true, "kinetic_energy": "O 53%, Y 30%, B 17%", "motion": "shifts BO₃ groups"}, {"frequency_cm-1": 388, "symmetry": "B2g", "relative_intensity": null, "raman_active": true, "kinetic_energy": "O 93%", "motion": "stretches Y–O"}, {"frequency_cm-1": 389, "symmetry": "Ag", "relative_intensity": null, "raman_active": true, "kinetic_energy": "O 89%", "motion": "stretches Y–O"}, {"frequency_cm-1": 394, "symmetry": "B2u (∥ b)", "relative_intensity": 39, "raman_active": false, "kinetic_energy": "O 91%", "motion": "stretches Y–O"}, {"frequency_cm-1": 395, "symmetry": "Au", "relative_intensity": null, "raman_active": false, "kinetic_energy": "O 91%", "motion": "stretches Y–O"}, {"frequency_cm-1": 441, "symmetry": "B1g", "relative_intensity": null, "raman_active": true, "kinetic_energy": "O 97%", "motion": "stretches Y–O"}, {"frequency_cm-1": 441, "symmetry": "B3g", "relative_intensity": null, "raman_active": true, "kinetic_energy": "O 97%", "motion": "stretches Y–O"}, {"frequency_cm-1": 450, "symmetry": "B1u (∥ c)", "relative_intensity": 28, "raman_active": false, "kinetic_energy": "O 92%", "motion": "stretches Y–O"}, {"frequency_cm-1": 461, "symmetry": "B3u (∥ a)", "relative_intensity": 17, "raman_active": false, "kinetic_energy": "O 90%", "motion": "stretches Y–O"}, {"frequency_cm-1": 472, "symmetry": "B3u (∥ a)", "relative_intensity": 5, "raman_active": false, "kinetic_energy": "O 87%", "motion": "stretches Y–O"}, {"frequency_cm-1": 510, "symmetry": "B1u (∥ c)", "relative_intensity": 0, "raman_active": false, "kinetic_energy": "O 85%", "motion": "stretches Y–O"}, {"frequency_cm-1": 511, "symmetry": "Ag", "relative_intensity": null, "raman_active": true, "kinetic_energy": "O 99%", "motion": "stretches Y–O"}, {"frequency_cm-1": 518, "symmetry": "B2g", "relative_intensity": null, "raman_active": true, "kinetic_energy": "O 97%", "motion": "stretches Y–O"}, {"frequency_cm-1": 591, "symmetry": "B2g", "relative_intensity": null, "raman_active": true, "kinetic_energy": "O 91%", "motion": "bends BO₃ groups"}, {"frequency_cm-1": 595, "symmetry": "B3u (∥ a)", "relative_intensity": 0, "raman_active": false, "kinetic_energy": "O 92%", "motion": "bends BO₃ groups"}, {"frequency_cm-1": 596, "symmetry": "Ag", "relative_intensity": null, "raman_active": true, "kinetic_energy": "O 93%", "motion": "bends BO₃ groups"}, {"frequency_cm-1": 599, "symmetry": "B1u (∥ c)", "relative_intensity": 0, "raman_active": false, "kinetic_energy": "O 92%", "motion": "bends BO₃ groups"}, {"frequency_cm-1": 614, "symmetry": "B3u (∥ a)", "relative_intensity": 0, "raman_active": false, "kinetic_energy": "O 94%", "motion": "bends BO₃ groups"}, {"frequency_cm-1": 618, "symmetry": "B2g", "relative_intensity": null, "raman_active": true, "kinetic_energy": "O 95%", "motion": "bends BO₃ groups"}, {"frequency_cm-1": 623, "symmetry": "Ag", "relative_intensity": null, "raman_active": true, "kinetic_energy": "O 91%", "motion": "bends BO₃ groups"}, {"frequency_cm-1": 623, "symmetry": "B1u (∥ c)", "relative_intensity": 0, "raman_active": false, "kinetic_energy": "O 92%", "motion": "bends BO₃ groups"}, {"frequency_cm-1": 729, "symmetry": "Au", "relative_intensity": null, "raman_active": false, "kinetic_energy": "B 80%, O 20%", "motion": "bends BO₃ groups"}, {"frequency_cm-1": 729, "symmetry": "B1g", "relative_intensity": null, "raman_active": true, "kinetic_energy": "B 80%, O 20%", "motion": "bends BO₃ groups"}, {"frequency_cm-1": 729, "symmetry": "B3g", "relative_intensity": null, "raman_active": true, "kinetic_energy": "B 80%, O 20%", "motion": "bends BO₃ groups"}, {"frequency_cm-1": 729, "symmetry": "B2u (∥ b)", "relative_intensity": 11, "raman_active": false, "kinetic_energy": "B 80%, O 20%", "motion": "bends BO₃ groups"}, {"frequency_cm-1": 919, "symmetry": "B2g", "relative_intensity": null, "raman_active": true, "kinetic_energy": "O 99%", "motion": "stretches B–O symmetrically"}, {"frequency_cm-1": 921, "symmetry": "Ag", "relative_intensity": null, "raman_active": true, "kinetic_energy": "O 100%", "motion": "stretches B–O symmetrically"}, {"frequency_cm-1": 921, "symmetry": "B1u (∥ c)", "relative_intensity": 0, "raman_active": false, "kinetic_energy": "O 100%", "motion": "stretches B–O symmetrically"}, {"frequency_cm-1": 923, "symmetry": "B3u (∥ a)", "relative_intensity": 0, "raman_active": false, "kinetic_energy": "O 100%", "motion": "stretches B–O symmetrically"}, {"frequency_cm-1": 1184, "symmetry": "B3u (∥ a)", "relative_intensity": 100, "raman_active": false, "kinetic_energy": "B 75%, O 25%", "motion": "stretches B–O antisymmetrically"}, {"frequency_cm-1": 1208, "symmetry": "Ag", "relative_intensity": null, "raman_active": true, "kinetic_energy": "B 75%, O 25%", "motion": "stretches B–O antisymmetrically"}, {"frequency_cm-1": 1238, "symmetry": "B1u (∥ c)", "relative_intensity": 75, "raman_active": false, "kinetic_energy": "B 75%, O 25%", "motion": "stretches B–O antisymmetrically"}, {"frequency_cm-1": 1247, "symmetry": "B1u (∥ c)", "relative_intensity": 35, "raman_active": false, "kinetic_energy": "B 73%, O 26%", "motion": "stretches B–O antisymmetrically"}, {"frequency_cm-1": 1254, "symmetry": "Ag", "relative_intensity": null, "raman_active": true, "kinetic_energy": "B 75%, O 24%", "motion": "stretches B–O antisymmetrically"}, {"frequency_cm-1": 1275, "symmetry": "B2g", "relative_intensity": null, "raman_active": true, "kinetic_energy": "B 71%, O 29%", "motion": "stretches B–O antisymmetrically"}, {"frequency_cm-1": 1330, "symmetry": "B2g", "relative_intensity": null, "raman_active": true, "kinetic_energy": "B 73%, O 27%", "motion": "stretches B–O antisymmetrically"}, {"frequency_cm-1": 1331, "symmetry": "B3u (∥ a)", "relative_intensity": 8, "raman_active": false, "kinetic_energy": "B 73%, O 27%", "motion": "stretches B–O antisymmetrically"}]}, "ground_state": {"method": "r²SCAN", "program": "dft", "energy_above_hull_meV_per_atom": 0, "magnetic_order": "none"}, "notes_on_the_results": {"notes": ["The Born charges, as means over directions and each element's atoms, are 2.49 for Sr, 3.60 for Y, 2.05 for B and −2.04 for O. A line's dipole needn't follow from the mean Born charges, since their principal values run from 0.39 to 3.13 for B and from −2.84 to −1.25 for O."]}, "run_times": {"this_property": ["r²SCAN DFPT Γ-point phonons, permittivity and Born charges with their ground state (28 atoms, 32 k-points, further k-points of its own for the field's response): 83 s on 16 vCPUs (AMD EPYC)."]}}